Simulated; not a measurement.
{"series": "Pairs of an interstitial H with a defect between the sites in wurtzite GaN, at the charge +2", "what_changes": "the partner", "about": "These values are gathered from the members' own records, and the series may have further members that aren't given here. A pair of members is compared in the methods that have both. The methods disagree on it if two put it in opposite orders, each by more than any stated margin, and it's otherwise too close to tell if one is within that margin. Signs are counted likewise. A percentage is null where the mean size is within the margin. Agreement between methods doesn't show that they're right.", "quantities": [{"quantity": "the relaxation volume with the Fermi level tied to the conduction band's edge, in Å³", "methods_and_checks": ["Plane-wave PAW DFT, from supercells' stresses, with each method on its own lattice. Against measurements, and as a share of their mean size, HSE06 missed the volumes of 12 dopants in Si, Ge, GaAs and diamond by 20% on average, the pressure shifts of 16 levels in Si, Ge, GaAs and InP by 19%, and the traceless dipoles of 6 defects in Si and diamond by 26%, with every clear sign right. Most of those levels' shifts are largely the band's own. No other host was checked, and so no oxide or nitride."], "members": [{"member": "an interstitial H", "note": "In the search this pair lay above its separated parts at every Fermi level, so it isn't bound, and would last only while they can't move.", "HSE06": 24.6, "DD-r²SCAN": 24.0, "r²SCAN": 24.2}, {"member": "an interstitial N", "note": "In the search this pair lay above its separated parts at every Fermi level, so it isn't bound, and would last only while they can't move.", "HSE06": 28.3, "DD-r²SCAN": 27.7, "r²SCAN": 27.5}], "agreement": {"margin": 0.7, "all methods": {"on_each_member's_sign": {"agree": 2, "disagree": 0}, "on_each_pair's_order": {"agree": 1, "disagree": 0}}, "DD-r²SCAN against HSE06": {"on_each_member's_sign": {"agree": 2, "disagree": 0}, "on_each_pair's_order": {"agree": 1, "disagree": 0}, "mean_difference": -0.6, "mean_absolute_difference_as_percent_of_the_mean_size": 2.3, "mean_absolute_difference_in_changes_between_members_as_percent_of_their_mean_size": 0.0}, "r²SCAN against HSE06": {"on_each_member's_sign": {"agree": 2, "disagree": 0}, "on_each_pair's_order": {"agree": 1, "disagree": 0}, "mean_difference": -0.6, "mean_absolute_difference_as_percent_of_the_mean_size": 2.3, "mean_absolute_difference_in_changes_between_members_as_percent_of_their_mean_size": 10.8}}}]}